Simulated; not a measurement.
{"reaction": "MoO2Br2 + Si(OOH)(OSiH3)3 → MoO(OOSi(OSiH3)3)(OH)Br2", "site": "Si(OOH)(OSiH3)3 stands for a hydroperoxide. The surface is silica.", "what": "Addition across Mo=O. It breaks H–O, and makes Mo–O and H–O.", "about": "In area-selective deposition, unwanted growth often starts at a few sites or flaws of the surface that should stay bare. This is one first reaction at such a site, of a precursor, a fragment of one, an inhibitor, a co-reactant or a by-product. The second reactant is a small molecule that stands for one site of a surface, and its other groups only cap the bonds that would go on into the solid. It's free in the gas, so it lacks the solid's stiffness, crowding and neighbouring sites, and a cap that bends round and binds can set a value or a trend. Each molecule is taken as a monomer, though some dimerise, as many of Al's do. The entropies and rates are those of two free molecules, so they don't give a chance of sticking to a surface. The reaction was listed by rule, so the same pair may react faster in another way, and its molecules may never have been made. A complex may be held by a cap, and needn't be the lowest. Formulas show which atoms were joined at the start, and no multiple bonds.", "method": {"program": "PySCF 2.15.1, in Gaussian basis sets with density fitting. Elements beyond Kr have scalar-relativistic core potentials, and lighter ones no relativity.", "search": "The learned potential OrbMol-v2 searched each molecule's shapes, conformers and spins. It sought the path from random guesses with the bonds half made, and by drawing the free molecules together, and followed each saddle down on both sides. Isomers of one complex are taken to interconvert freely.", "structures": "The lowest few forms of each molecule and the lowest path's saddles were relaxed in ωB97X-D3(BJ), in def2-TZVP with def2-SVP on C and H. So were that path's intermediates, and the reactants' complex and the deepest one where the potential binds them by over 34 kJ/mol, in one whole spin. That functional also gave the harmonic vibrations (by finite differences), the dipoles, the Mayer bond orders and the Hirshfeld charges, whose free atoms are spherical, spin-restricted Hartree–Fock ones.", "energies": "Single points on those structures in def2-TZVPD, with no counterpoise correction. ωB97M-V is the main method, and each molecule has the spin that is lowest in it. Open shells are unrestricted, and so is a singlet saddle, pair's complex or molecule with a partly filled d shell, where ωB97X-D3(BJ) finds that lower. Those states were tested for stability only in that functional, from which the others start. The d⁰ molecules of Cr, Ru and Os were tested too, unless a doubt says otherwise, but are taken as open shells only where all four functionals prefer that by 8 kJ/mol or more, since exact exchange favours it. Other singlet molecules are restricted and untested. r²SCAN has no exact exchange, and usually puts barriers too low. Spin–orbit coupling is left out, but for the levels of free O, OH and halogen atoms, which are from separate first-order PBE0 runs in our DFT code.", "thermal_terms": "Ideal gases at 1 bar, of rigid rotors with unscaled harmonic vibrations, each in one conformer. The entropy of modes under about 100 cm⁻¹ is damped by Grimme's formula. All the methods share these terms.", "rates": "Transition-state theory from the free reactants over each saddle, with Eckart's tunnelling. That is in series with their meeting, as hard spheres 5 Å across, and with the products' parting, by detailed balance with such a meeting (or for a single product, with its falling apart at kT/h). They're forward rates, in the limit of high pressure, with any complex in a steady state. An error of 10 kJ/mol changes one eightfold at 300 °C. The shared entropies' error can be tenfold too, and isn't in the spread."}, "known_errors": ["Against measurements on small molecules, ωB97M-V missed three of our five marks. Its reaction enthalpies are off by 7 kJ/mol on average (8%) in 27 cases with no transition metal, which passed, and by 20 (24%) in 14 with one, which missed. Its 16 rates of abstraction are off threefold on average, which passed. Its 12 other rates are off twentyfold, and their changes between like cases by 106%, which missed. The worst are its only two of transition metals: Ti(NMe2)4 with NH3 is ten million times too slow, for no known reason, and Fe(CO)4 with H2, which changes spin, 20,000 times too fast. Its 20 activation energies are off by 7 kJ/mol (42%), which missed. In that order CCSD(T), which lacks that Ti case, is off by 6%, 16%, elevenfold, eightfold and 21%. Four more cases have no calculated rate. Nearly all the rates are of silanes and germanes, and none is of Mo, W, Ru, Rh or Ir, nor of an exchange between centres, a silylation, an addition to an oxo or a transfer of O.", "In 47 random cases with a rate, most of them small, a separate search from other random starts gave one over ten times higher in 1 (2%), by 300,000 times, and over ten times lower in 2.", "DFT refines only the potential's lowest saddle for a stage, unless that fails. ", "No site's model was checked against a measurement on a surface. So a small difference between two sites may be chance."], "molecules": {"MoO2Br2": {"spin": "singlet", "charges_e": ["Mo +0.83"], "dipole_D": 1.25, "symmetry_number": 2}, "Si(OOH)(OSiH3)3": {"spin": "singlet", "reacting_bonds": ["H–O 0.97 Å, order 0.96"], "dipole_D": 1.13, "symmetry_number": 1}, "MoO(OOSi(OSiH3)3)(OH)Br2": {"search": "This form is from a further search, which drew its ligands' loose donor atoms to the metal. It's 9 kJ/mol under the first search's in ωB97M-V, from which the path was sought.", "spin": "singlet", "reacting_bonds": ["Mo–O 1.95 Å, order 0.81", "H–O 0.97 Å, order 0.92"], "charges_e": ["Mo +0.83"], "dipole_D": 4.47, "symmetry_number": 1}}, "the_parted_bond_in_the_product": "H–O 3.97 Å, order 0.00", "reaction_enthalpy_at_298_K_kJ_mol": {"ωB97M-V": -26.6, "PW6B95-D3(BJ)": -32.6, "PBE0-D3(BJ)": -19.0, "r²SCAN-D4": -28.7, "range": "13.6 kJ/mol, 51% of their mean size", "signs": "agree"}, "of_which_zero_point_kJ_mol": 6.3, "reaction_entropy_at_298_K_J_mol_K": -237.0, "ωB97M-V_reaction_free_energy_at_1_bar_kJ_mol": {"100 °C": 61.7, "200 °C": 84.8, "300 °C": 107.6, "400 °C": 130.0}, "paths": [{"whole_spin": "singlet", "tries": 224, "path": "The lowest found. A lower one may exist.", "stages": [{"saddle_between": "the reactants' complex and the product, by descents on the potential, whose saddle is like this one", "imaginary_mode_cm-1": "1272i", "enthalpy_over_the_free_reactants_at_298_K_kJ_mol": {"ωB97M-V": 60.4, "PW6B95-D3(BJ)": 48.1, "PBE0-D3(BJ)": 48.8, "r²SCAN-D4": 36.6, "range": "23.8 kJ/mol, 49% of their mean size", "signs": "agree"}, "of_which_zero_point_kJ_mol": -6.4, "entropy_at_298_K_J_mol_K": -215.3, "parting": ["H–O 1.27 Å, order 0.41"], "forming": ["Mo–O 2.29 Å, order 0.43", "H–O 1.17 Å, order 0.53"], "other_bonds_between_the_two": ["Mo–O 2.32 Å, order 0.20"], "charge_on_the_first_reactants_atoms_e": 0.06, "structure_Å": "Mo 0.00 0.00 0.00; Br -1.81 1.42 -0.62; Br -0.57 -2.20 -0.88; O 1.05 0.35 -1.21; O 0.86 0.76 1.36; O -0.09 -1.23 1.93; H 0.53 -0.13 2.06; O -1.39 -0.63 1.75; Si -2.57 -1.64 2.40; O -2.51 -3.10 1.75; Si -1.62 -4.49 1.70; H -2.16 -5.42 2.72; H -1.78 -5.09 0.35; H -0.20 -4.21 1.98; O -2.34 -1.68 3.99; Si -1.20 -1.27 5.11; H -1.87 -1.15 6.42; H -0.57 0.02 4.74; H -0.16 -2.33 5.16; O -3.93 -0.89 2.00; Si -4.85 -0.77 0.63; H -6.08 -1.57 0.82; H -5.19 0.65 0.42; H -4.08 -1.30 -0.53"}], "lowest_complexes_found": [{"what": "the reactants' complex", "enthalpy_over_the_free_reactants_at_298_K_kJ_mol": {"ωB97M-V": -47.2, "PW6B95-D3(BJ)": -51.5, "PBE0-D3(BJ)": -45.7, "r²SCAN-D4": -42.6, "range": "8.9 kJ/mol, 19% of their mean size", "signs": "agree"}, "entropy_at_298_K_J_mol_K": -200.4, "parting": ["H–O 0.98 Å, order 0.93"], "forming": ["Mo–O 3.39 Å, order 0.00", "H–O 1.94 Å, order 0.04"], "other_bonds_between_the_two": ["Mo–O 2.55 Å, order 0.14"], "charge_on_the_first_reactants_atoms_e": 0.03}]}], "rates": {"°C": [100, 200, 300, 400], "log10_rate_constant_cm3_per_molecule_and_s": {"ωB97M-V": [-25.7, -24.0, -22.9, -22.0], "PW6B95-D3(BJ)": [-24.0, -22.7, -21.7, -21.1], "PBE0-D3(BJ)": [-24.1, -22.7, -21.8, -21.1], "r²SCAN-D4": [-22.4, -21.4, -20.7, -20.2], "range": [3.3, 2.6, 2.2, 1.8]}, "ωB97M-V_log10_chance_per_collision": [-16.0, -14.4, -13.3, -12.5], "ωB97M-V_limited_at_300_°C_by": "a saddle", "ωB97M-V_tunnelling_factor_at_the_highest_saddle": [3.3, 2.0, 1.6, 1.4]}, "doubts": ["Some of these results are doubtful; see the notes after them."], "notes_on_the_results": {"doubts": ["In the product the new group has bent back and binds the metal again (Mo–O 2.11 Å, order 0.47; Mo–O 2.47 Å, order 0.17), which lowers its enthalpy and entropy. A surface may not allow that, unless it's by a neighbouring group of the site itself.", "The highest saddle is also held by another of the model's groups (Mo–O 2.32 Å, order 0.20). Unless that is a neighbouring group of the site itself, a surface may not offer it, so the saddle may lie too low."]}, "run_times": ["search over shapes, conformers and spins, with the learned potential OrbMol-v2, 3 runs (5 to 24 atoms): 17 to 196 s each on 4 vCPUs (AMD EPYC, Intel Xeon).", "ωB97X-D3(BJ) relaxations and vibrations, and single points in four functionals, in PySCF (5 atoms): 280 s on 8 vCPUs (AMD EPYC).", "ωB97X-D3(BJ) relaxations and vibrations, and single points in four functionals, in PySCF (19 atoms): 965 s on 16 vCPUs (AMD EPYC).", "ωB97X-D3(BJ) relaxations and vibrations, and single points in four functionals, in PySCF, 3 runs (24 atoms): 7,385 to 9,606 s each on 32 vCPUs (AMD EPYC).", "search for a reaction's path, with the learned potential OrbMol-v2, 2 runs (24 atoms): 635 to 1,148 s each on 16 vCPUs (AMD EPYC, Intel Xeon).", "ωB97X-D3(BJ) saddle search and vibrations, and single points in four functionals, in PySCF (24 atoms): 4,712 s on 32 vCPUs (AMD EPYC).", "ωB97X-D3(BJ) relaxation of a complex, its vibrations, and single points in four functionals, in PySCF (24 atoms): 8,810 s on 32 vCPUs (Intel Xeon).", "search for forms with a further donor on the metal, with the learned potential OrbMol-v2 (24 atoms): 107 s on 8 vCPUs (AMD EPYC)."]}